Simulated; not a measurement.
{"series": "Core-level shifts of the host's atoms around a guest on a site of Sn next to Ta on a site of Sn in rutile SnO₂", "what_changes": "the guest and the charge, and with them at times the shape or the kind of site", "about": "These values are gathered from the members' own records, and the series may have further members that aren't given here. A pair of members is compared in the methods that have both. The methods disagree on it if two put it in opposite orders, each by more than any stated margin, and it's otherwise too close to tell if one is within that margin. Signs are counted likewise. A percentage is null where the mean size is within the margin. Agreement between methods doesn't show that they're right.", "quantities": [{"quantity": "the O 1s shift of any O that is bonded to H, or else of the defect's own O, or else of the one whose bonds it changes most, or if our count of bonds finds none, of the one within 5.5 Å that has the largest initial-state shift, against its own site in the perfect crystal (or, if it's on none, the mean of the sites), in eV", "methods_and_checks": ["Each is a ΔSCF shift in VASP, with a whole core hole, on r²SCAN's structure in a cell of 120 sites, and is positive for a higher binding energy. A small v is a vacancy. This method missed its lab check: r²SCAN's shifts of hosts' atoms were a mean 56% off those measured for the same bonds at surfaces, at interfaces and in films, mostly too large at charged defects and too small at neutral ones, and its shifts of guests were 89% off. That of Si–H in silicon had the wrong sign, and no metal's line was checked."], "members": [{"member": "Al_Sn–Ta_Sn(0)", "note": "The O is on or near a site of its own, 1.9 Å from the nearest part of the defect, and has 1 Ta at 1.95 Å, 1 Al at 2.08 Å and 1 Sn at 2.10 Å. Another O's initial-state shift in r²SCAN is the other way, -0.48 eV against this one's +0.13.", "r²SCAN": 0.05, "HSE06": 0.05, "PBEsol": 0.06}, {"member": "Ga_Sn–Ta_Sn(0)", "note": "The O is on or near a site of its own, 1.9 Å from the nearest part of the defect, and has 1 Ta at 1.93 Å, 1 Sn at 2.08 Å and 1 Ga at 2.16 Å.", "r²SCAN": -0.03, "HSE06": -0.02, "PBEsol": -0.02}], "agreement": {"margin": 0.1, "all methods": {"on_each_member's_sign": {"agree": 0, "disagree": 0, "too_close_to_tell": 2}, "on_each_pair's_order": {"agree": 0, "disagree": 0, "too_close_to_tell": 1}}, "HSE06 against r²SCAN": {"on_each_member's_sign": {"agree": 0, "disagree": 0, "too_close_to_tell": 2}, "on_each_pair's_order": {"agree": 0, "disagree": 0, "too_close_to_tell": 1}, "mean_difference": 0.005, "mean_absolute_difference_as_percent_of_the_mean_size": null, "mean_absolute_difference_in_changes_between_members_as_percent_of_their_mean_size": null}, "PBEsol against r²SCAN": {"on_each_member's_sign": {"agree": 0, "disagree": 0, "too_close_to_tell": 2}, "on_each_pair's_order": {"agree": 0, "disagree": 0, "too_close_to_tell": 1}, "mean_difference": 0.01, "mean_absolute_difference_as_percent_of_the_mean_size": null, "mean_absolute_difference_in_changes_between_members_as_percent_of_their_mean_size": null}}}]}